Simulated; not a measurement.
{"formula": "GaSbO3", "space_group": "Pcca", "property": "band gap", "method": {"name": "HSE06, without phonons or spin–orbit coupling, but for the values that name the coupling", "program": "dft", "known_error": "In our tests on 31 oxides and halides of Zn, Cd, Ga, In, Ge, Sn or Sb, HSE06's gap was nearly always narrower than the measured one, by 0.55 eV on average."}, "notes": ["The change that spin–orbit coupling makes to the gap is from HSE06 made self-consistent with it.", "Coordinates of k are in the reciprocal axes of the conventional cell."], "values": {"band_gap_eV": 2.69, "gap_type": "direct", "valence_top_at": "zone-boundary point k = (0, 0.5, 0)", "conduction_bottom_at": "zone-boundary point k = (0, 0.5, 0)", "least_direct_gap_eV": 2.69, "band_gap_with_spin_orbit_eV": 2.68, "least_direct_gap_with_spin_orbit_eV": 2.68}, "structure": {"cell": {"a": 5.338, "b": 5.042, "c": 9.947}, "sites": [["Ga", "4d", 0.25, 0, 0.142], ["Sb", "4e", 0.25, 0.5, 0.3973], ["O", "4c", 0, 0.1274, 0.25], ["O", "8f", 0.0929, 0.2726, 0.5441]], "relaxed_in": "r²SCAN", "starting_structure": "a guess, made by putting other elements into another crystal's structure, and relaxing or resizing it with learned potentials"}, "ground_state": {"method": "r²SCAN", "program": "dft", "energy_above_hull_meV_per_atom": 66, "band_gap_eV": 1.99, "band_gap_with_spin_orbit_eV": 1.98, "magnetic_order": "none"}, "run_times": {"this_property": ["HSE06 single point with band energies, 2 runs (20 atoms): 14 s (18 k-points, bands at 1 k-point) and 33 s (54 k-points, bands at 4 k-points) on 16 vCPUs (AMD EPYC).", "HSE06+SOC single point with band energies (20 atoms, 18 k-points, bands at 1 k-point): 50 s on 32 vCPUs (AMD EPYC).", "Together these used 39 vCPU-minutes."]}}